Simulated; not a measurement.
{"formula": "La2EuSi2", "space_group": "P4/mbm", "property": "plasma frequency and Fermi velocity", "method": {"name": "r²SCAN", "program": "The DFT code and BoltzTraP2 26.3.1", "known_error": "In our tests on 28 metals, its plasma frequencies missed the measured ones by 13% in the median and were mostly too high, most of all in the magnets Fe and FeSn, at 1.7 and 2.6 times the measured."}, "notes": ["BoltzTraP2 interpolated the bands from 281 irreducible k-points. The sums over the Fermi surface are at 300 K, without spin–orbit coupling. The plasma frequency is Drude's, unscreened. All electrons are taken to have one mean free path λ, which isn't calculated. Correlations that make electrons heavier are left out.", "These are the figures of the magnetic order that is given, and can change much with that order.", "The remaining notes are on the crystal's structure and ground state.", "r²SCAN puts Eu's filled 4f levels too high, which narrows the gap of a compound of divalent Eu or closes it, and its volume can be 5% too small.", "r²SCAN can choose the wrong magnetic order in a metal."], "structure": {"cell": {"a": 7.899, "c": 4.52}, "sites": [["La", "4g", 0.1773, 0.6773, 0], ["Eu", "2b", 0, 0, 0.5], ["Si", "4h", 0.392, 0.892, 0.5]], "relaxed_in": "r²SCAN", "starting_structure": "a guess, made by putting other elements into another crystal's structure, and relaxing or resizing it with learned potentials"}, "values": {"plasma_frequency_eV": 1.77, "rms_fermi_velocity_1e5_m_per_s": 2.25, "resistivity_times_mean_free_path_1e-16_ohm_m2": 37.9, "lowest_plasma_frequency_eV": 1.76, "highest_plasma_frequency_eV": 1.79, "resistivity_times_mean_free_path_along_best_axis_1e-16_ohm_m2": 37.9, "resistivity_times_mean_free_path_along_worst_axis_1e-16_ohm_m2": 38.0}, "ground_state": {"method": "r²SCAN", "program": "dft", "energy_above_hull_meV_per_atom": 0, "magnetic_order": "antiferromagnetic"}, "notes_on_the_results": {"notes": ["The plasma frequency is 1.76 eV in the ab plane and 1.79 along c, with a root mean square of 1.77. On their own k-mesh, these sums have 0.66 states per eV and atom at the Fermi level.", "The resistivity times λ is 37.9 × 10⁻¹⁶ Ω m² in the ab plane and 38.0 along c, with a harmonic mean of 37.9."]}, "run_times": {"this_property": ["r²SCAN single point with band energies, 5 runs (10 atoms, 384 k-points, spin-polarised): from 25 s (bands at 42 k-points) to 2.1 min (bands at 320 k-points) on 16 vCPUs (Intel Xeon), summing to 4.8 min.", "BoltzTraP2, band interpolation and Boltzmann transport, 3 runs (10 atoms, 24 bands): from 6 s (42 irreducible k-points) to 7 s (281 irreducible k-points) on 4 vCPUs (AMD EPYC), summing to 20 s.", "Together these used 79 vCPU-minutes."]}}